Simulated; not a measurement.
{"material": "amorphous As₃₈Ge₂₀S₃₆.₁Se₅.₉", "family": "chalcogenide glasses", "design": {"Ge": 20, "As": 38, "Sb": 0, "Si": 0, "Ga": 0, "chalcogens": {"S": 86, "Se": 14}}, "nominal_atomic_percent": {"As": 38, "Ge": 20, "S": 36.12, "Se": 5.88}, "method": "One small cell of this glass, which a learned potential quenched from the melt. r²SCAN-D3 in the DFT code relaxed the atoms without spin, in a cell whose volume the potential had set, and HSE06 was run on the result. A gap lies between a cell's highest filled and lowest empty levels at Γ. The gap without tail states leaves about four orbitals per hundred atoms out of each band. The formation energy is from the elements' crystals, with no correction. The quench is many orders of magnitude faster than any real melt's, and the glass has no hydrogen or pores, so a deposited film may be denser or lighter. This composition may crystallise or unmix when it is really melted. In tests r²SCAN-D3 lowered the potential's resting cells by 20 to 75 meV/atom, so the potential's structures are approximate.", "check_against_measurements": "None of these values has been checked against measurements.", "atoms_in_the_cell": {"As": 30, "Ge": 16, "S": 29, "Se": 5}, "shows_crystalline_order": false, "formation_energy_ev_per_atom": -0.097, "r2scan_gap_ev": 1.162, "r2scan_gap_without_tail_states_ev": 1.784, "hse06_gap_ev": 1.636, "hse06_gap_without_tail_states_ev": 2.287, "relaxation": {"converged": true, "steps": 23, "energy_change_ev": -1.986, "largest_force_left_ev_per_angstrom": 0.052}, "structure_from_the_learned_potential": {"cubic_cell_side_angstrom": 13.01, "positions_angstrom": {"As": [[5.803, 6.194, 3.447], [7.02, 1.084, 1.442], [10.477, 5.371, 12.985], [7.562, 8.526, 1.881], [7.171, 6.004, 11.595], [6.605, 3.59, 11.668], [4.39, 12.729, 1.087], [9.404, 5.886, 6.868], [2.286, 0.148, 9.639], [4.153, 6.582, 9.076], [8.228, 12.119, 7.004], [1.465, 11.022, 1.136], [2.78, 12.141, 2.875], [12.68, 12.019, 5.913], [9.71, 3.026, 0.18], [5.561, 11.324, 9.031], [7.34, 7.888, 4.282], [12.698, 4.89, 12.004], [4.731, 0.745, 6.604], [6.594, 6.002, 9.128], [8.814, 2.712, 10.882], [0.774, 0.541, 12.384], [0.879, 2.092, 10.401], [5.166, 7.813, 1.653], [2.292, 0.641, 7.192], [4.362, 8.256, 10.935], [4.936, 6.452, 12.534], [6.324, 10.473, 6.794], [7.41, 3.496, 0.977], [4.153, 10.105, 3.517]], "Ge": [[6.476, 9.338, 10.214], [8.255, 11.302, 0.287], [10.307, 11.983, 3.132], [12.194, 9.33, 10.671], [11.01, 10.223, 6.206], [9.392, 6.558, 4.504], [1.035, 8.748, 2.431], [11.363, 6.944, 7.973], [3.058, 1.348, 12.845], [0.529, 7.153, 12.454], [11.202, 3.733, 8.622], [3.403, 3.494, 5.799], [4.406, 6.228, 5.516], [11.102, 5.472, 2.308], [0.657, 3.675, 0.87], [11.598, 1.684, 4.217]], "S": [[1.983, 2.854, 7.39], [11.051, 7.472, 3.272], [2.129, 7.248, 1.008], [7.483, 0.222, 12.435], [2.511, 5.256, 4.793], [4.136, 1.743, 4.647], [9.354, 4.6, 3.394], [1.144, 8.0, 10.497], [7.043, 10.727, 2.077], [12.683, 1.662, 0.983], [10.144, 3.741, 6.651], [11.369, 0.743, 6.364], [12.831, 5.255, 8.374], [11.886, 8.548, 12.94], [10.651, 7.706, 9.913], [10.393, 11.524, 0.943], [12.523, 12.28, 3.603], [4.804, 11.658, 5.588], [12.332, 8.416, 6.579], [5.261, 4.442, 6.6], [2.514, 8.868, 4.307], [4.081, 7.8, 7.127], [0.093, 4.62, 2.81], [2.894, 3.422, 0.707], [9.435, 0.965, 3.523], [9.722, 10.692, 7.956], [9.598, 10.301, 4.438], [7.439, 8.021, 8.639], [9.633, 4.632, 9.991]], "Se": [[7.43, 12.821, 9.166], [11.708, 1.606, 9.581], [8.286, 9.498, 11.742], [3.448, 10.864, 12.807], [4.091, 1.378, 10.653]]}}, "structure_relaxed_by_dft": {"cubic_cell_side_angstrom": 13.01, "positions_angstrom": {"As": [[5.759, 6.184, 3.663], [6.791, 0.998, 1.59], [10.252, 5.297, 0.067], [7.587, 8.377, 1.955], [7.018, 6.004, 11.706], [6.449, 3.582, 11.652], [4.379, 0.362, 1.025], [9.222, 5.71, 6.967], [2.425, 0.212, 9.396], [4.08, 6.78, 9.286], [8.611, 12.247, 7.069], [2.218, 10.923, 0.811], [2.612, 12.655, 2.597], [0.047, 11.59, 5.76], [9.48, 2.932, 0.39], [5.784, 11.503, 9.01], [7.346, 7.917, 4.362], [12.4, 4.763, 12.006], [4.985, 1.015, 6.372], [6.482, 6.085, 9.262], [8.698, 2.65, 11.023], [0.876, 0.518, 12.085], [0.842, 2.067, 10.09], [5.181, 7.798, 1.826], [2.559, 0.582, 6.943], [4.403, 8.539, 11.08], [4.798, 6.595, 12.6], [6.612, 10.736, 6.787], [7.083, 3.43, 1.027], [3.618, 10.344, 2.85]], "Ge": [[6.554, 9.448, 10.226], [8.315, 11.2, 0.365], [10.386, 11.793, 3.2], [12.192, 9.254, 10.796], [11.156, 10.076, 6.263], [9.34, 6.459, 4.609], [0.895, 8.899, 2.18], [11.241, 6.811, 8.022], [2.989, 1.705, 12.503], [0.333, 6.995, 12.543], [11.024, 3.667, 8.676], [3.297, 3.652, 5.636], [4.261, 6.427, 5.677], [10.977, 5.295, 2.379], [0.426, 3.575, 0.828], [11.946, 1.328, 4.357]], "S": [[1.714, 2.669, 6.818], [11.102, 7.263, 3.438], [1.733, 6.973, 1.306], [7.429, 0.122, 12.629], [2.377, 5.481, 4.816], [4.286, 2.017, 4.414], [9.163, 4.527, 3.472], [1.196, 7.943, 10.762], [7.177, 10.622, 2.178], [12.725, 1.453, 0.732], [10.027, 3.602, 6.673], [12.02, 0.364, 6.549], [12.697, 5.111, 8.389], [11.727, 8.414, 0.036], [10.66, 7.603, 9.966], [10.453, 11.404, 1.002], [12.653, 11.916, 3.506], [5.253, 11.973, 5.457], [12.355, 8.228, 6.668], [4.995, 4.557, 6.765], [2.232, 9.181, 4.149], [4.116, 8.002, 7.316], [12.856, 4.182, 2.882], [2.688, 3.601, 0.627], [9.698, 0.788, 3.72], [9.914, 10.622, 8.024], [9.621, 10.173, 4.563], [7.449, 8.017, 8.728], [9.44, 4.536, 10.044]], "Se": [[7.683, 12.963, 9.197], [11.544, 1.564, 9.626], [8.504, 9.609, 11.659], [4.388, 11.416, 12.669], [4.036, 1.786, 10.345]]}}, "run_times": ["a learned potential's quench at 0.5 K/ps in LAMMPS, 4 melts to a run, 4 runs (399 to 401 atoms): 6,969 to 7,096 s each on 4 vCPUs (AMD EPYC).", "a learned potential's quench of 6 small cells in LAMMPS (80 atoms): 335 s on 4 vCPUs (AMD EPYC).", "r²SCAN-D3 relaxation, 6 runs (78 to 83 atoms): 220 to 358 s each on 16 vCPUs (AMD EPYC, Intel Xeon).", "r²SCAN-D3 single point, 6 runs (78 to 83 atoms): 8 to 19 s each on 16 vCPUs (AMD EPYC, Intel Xeon).", "HSE06 single point, 6 runs (78 to 83 atoms): 18 to 43 s each on 16 vCPUs (AMD EPYC)."]}